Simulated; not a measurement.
{"property": "energy of a planar fault", "host": "Mo", "host_structure": "bcc", "fault": "coherent twin boundary on (1 1 2)", "condition": "+2% of biaxial strain", "series": ["The coherent twin boundary on (1 1 2) in bcc Mo, by biaxial strain"], "definition": "The energy is the excess over the perfect crystal, for each unit of the fault's area. The crystal is mirrored across the boundary. The strain lies in the fault's plane, and the crystal is free along the normal.", "method": "r²SCAN, with plane waves and PAW, in a periodic cell of 28 atoms with no vacuum, and two boundaries in its 36 Å. Its structure was searched for in the unstrained neutral crystal. The learned potential PET-MAD relaxed 28 shaken starts, of which 20 covered the two sides' translations, and 4 in cells doubled in the plane. r²SCAN relaxed the ideal structure, the potential's lowest and a shake of the best, with the atoms and the cell's third vector free. No atom was added or removed. The best was then shaken and relaxed again with the biaxial strain, so a quite different form that this favours would be missed. The plane waves faded out smoothly about a cutoff of 450 eV, with Gaussian smearing of 0.2 eV, and energies are taken to zero width. It was relaxed on 15×9×1 k-points, and its energy is on 29×18×3. The DFT code's search for lower electronic states ran on each final structure, and included magnetic ones. PBEsol, RPBE and LDA repeated it as single points on r²SCAN's structures, at 300, 300 and 300 eV. The structures were scaled by 0.993 for PBEsol, 1.008 for RPBE and 0.988 for LDA, which brings the pure host to that functional's own volume. There is no spin–orbit coupling, and no vibration or temperature. Neighbours are listed out to 3.33 Å, or to 1.22 times the nearest one's distance if that is more.", "known_errors": "Boundaries of this sort haven't been checked against measurements. Cells half as long again moved 14 faults' energies by 1.2 mJ/m² (0.5%) on average, and at most by 9 (2.5%). A search with about three times the starts changed none of 19 boundaries drawn at random. A metal's expansion is an estimate, corrected by the finer mesh's stress and a guessed stiffness, and can differ by 0.05 Å from its relaxed structure's. The effect of strain or of carriers hasn't been checked against measurements.", "fault_energy_mJ_per_m2": {"r2SCAN": 659, "PBEsol": 613, "RPBE": 568, "LDA": 611}, "agreement": "The methods agree on the sign. They span 91, or 15% of their mean size.", "at_the_fault_r2SCAN": {"energy_for_each_cell_of_the_plane_meV": 520.0, "area_of_that_cell_ang2": 12.65, "on_the_coarser_mesh_mJ_per_m2": 655, "expansion_along_the_normal_ang": 0.07, "nearest_inequivalent_atoms": [{"element": "Mo", "height_ang": -5.09, "neighbours_ang": "1 Mo at 2.681, 1 Mo at 2.697, 2 Mo at 2.757, 2 Mo at 2.765, 2 Mo at 2.783, 2 Mo at 3.148, 2 Mo at 3.190, 2 Mo at 3.197", "bader_charge_e": 0.0}, {"element": "Mo", "height_ang": -3.83, "neighbours_ang": "1 Mo at 2.652, 1 Mo at 2.691, 2 Mo at 2.757, 2 Mo at 2.772, 2 Mo at 2.783, 1 Mo at 3.129, 1 Mo at 3.137, 2 Mo at 3.182, 2 Mo at 3.190", "bader_charge_e": 0.02}, {"element": "Mo", "height_ang": -2.56, "neighbours_ang": "1 Mo at 2.681, 1 Mo at 2.717, 2 Mo at 2.746, 2 Mo at 2.772, 2 Mo at 2.783, 1 Mo at 3.149, 2 Mo at 3.176, 3 Mo at 3.182", "bader_charge_e": 0.0}, {"element": "Mo", "height_ang": -1.34, "neighbours_ang": "1 Mo at 2.652, 1 Mo at 2.671, 2 Mo at 2.746, 2 Mo at 2.783, 2 Mo at 2.802, 1 Mo at 3.129, 2 Mo at 3.176, 2 Mo at 3.211", "bader_charge_e": -0.02}, {"element": "Mo", "height_ang": 0.0, "neighbours_ang": "2 Mo at 2.718, 2 Mo at 2.783, 2 Mo at 2.797, 2 Mo at 2.802, 1 Mo at 3.175, 1 Mo at 3.181, 2 Mo at 3.211, 2 Mo at 3.217", "bader_charge_e": 0.01}, {"element": "Mo", "height_ang": 1.33, "neighbours_ang": "1 Mo at 2.653, 1 Mo at 2.671, 2 Mo at 2.748, 2 Mo at 2.783, 2 Mo at 2.797, 1 Mo at 3.131, 2 Mo at 3.176, 2 Mo at 3.217", "bader_charge_e": -0.02}]}, "perfect_crystal_r2SCAN": {"space_group": "Im-3m (229)", "unstrained_cell_to_which_the_indices_refer": {"a_ang": 3.151, "b_ang": 3.151, "c_ang": 3.151, "alpha": 90.0, "beta": 90.0, "gamma": 90.0}, "bulk_modulus_at_fixed_shape_and_sites_GPa": 272, "stress_xx_yy_zz_GPa_tension_positive": [7.9, 8.8, 0.0], "atoms": [{"element": "Mo", "neighbours_ang": "2 Mo at 2.688, 4 Mo at 2.764, 2 Mo at 2.783, 2 Mo at 3.146, 4 Mo at 3.190", "bader_charge_e": 0.0}]}, "structure_r2SCAN": {"space_group": "Pmc2_1 (26)", "cell_ang": [[2.783, 0.0, 0.0], [0.0, 4.545, 0.0], [0.0, 0.0, 35.542]], "atoms_ang": ["Mo 1.848 -0.003 -0.055", "Mo 0.911 2.269 1.208", "Mo -0.025 -0.003 2.471", "Mo 1.829 2.269 3.743", "Mo 0.899 -0.003 4.998", "Mo -0.054 2.269 6.268", "Mo 1.795 -0.003 7.495", "Mo 0.846 2.269 8.831", "Mo 1.784 -0.003 10.166", "Mo -0.063 2.269 11.394", "Mo 0.888 -0.003 12.664", "Mo 1.819 2.269 13.918", "Mo -0.036 -0.003 15.190", "Mo 0.900 2.269 16.454", "Mo 1.837 -0.003 17.717", "Mo -0.009 2.269 18.979", "Mo 0.927 -0.003 20.243", "Mo 1.856 2.269 21.515", "Mo 0.002 -0.003 22.770", "Mo 0.955 2.269 24.039", "Mo 1.889 -0.003 25.266", "Mo 0.056 2.269 26.603", "Mo 1.901 -0.003 27.937", "Mo 0.965 2.269 29.165", "Mo 0.013 -0.003 30.435", "Mo 1.866 2.269 31.690", "Mo 0.937 -0.003 32.961", "Mo 0.001 2.269 34.225"]}, "run_times": ["r²SCAN relaxation of the perfect crystal, in the DFT code (1 atoms): 13 s on 8 vCPUs (AMD EPYC).", "a search of a boundary's structures on the learned potential PET-MAD (28 atoms): 36 s on 16 vCPUs (Intel Xeon).", "r²SCAN relaxation of a fault, with single points of it and of the perfect crystal, in the DFT code, in which at least one calculation stopped for want of memory (28 atoms): 1,728 s on 16 vCPUs (AMD EPYC).", "r²SCAN relaxation of a fault under its strain or carriers, with single points of it and of the perfect crystal, in the DFT code, in which at least one calculation stopped for want of memory (28 atoms): 1,428 s on 16 vCPUs (Intel Xeon).", "PBEsol search for the perfect crystal's volume, in the DFT code (1 atoms): 5 s on 8 vCPUs (AMD EPYC).", "PBEsol single points on r²SCAN's structures, in the DFT code (28 atoms): 291 s on 16 vCPUs (AMD EPYC).", "RPBE search for the perfect crystal's volume, in the DFT code (1 atoms): 6 s on 8 vCPUs (AMD EPYC).", "RPBE single points on r²SCAN's structures, in the DFT code (28 atoms): 325 s on 16 vCPUs (AMD EPYC).", "LDA search for the perfect crystal's volume, in the DFT code (1 atoms): 5 s on 8 vCPUs (AMD EPYC).", "LDA single points on r²SCAN's structures, in the DFT code (28 atoms): 243 s on 16 vCPUs (AMD EPYC)."]}